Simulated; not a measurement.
{"formula": "La2GeO4Se", "space_group": "Pbcm", "property": "Bader charges", "method": {"name": "r²SCAN, with Bader's analysis of the density", "program": "our DFT code", "known_error": "In our tests on over 100 crystals, our DFT code's and VASP's mean charges of an element differed by 0.01 e in the median, and by about 0.3 e at most, in perchlorates, where our DFT code's match a calculation with all the electrons."}, "notes": ["A Bader charge is not an oxidation state: in a salt it's usually smaller, and in an alloy it also counts how the atoms share the space.", "Our own script averages the atoms' charges, and gives any maximum of the density on a bond between two like atoms of a non-metal or metalloid to those atoms.", "The remaining notes are on the crystal's structure and ground state.", "The gap in r²SCAN is typically 20 to 30% too narrow, by our tests."], "structure": {"cell": {"a": 6.397, "b": 7.41, "c": 11.411}, "sites": [["La", "4c", 0.1053, 0.25, 0], ["La", "4d", 0.3688, 0.5315, 0.25], ["Ge", "4c", 0.61, 0.25, 0], ["O", "8e", 0.2245, 0.5691, 0.0361], ["O", "8e", 0.4403, 0.2402, 0.6217], ["Se", "4d", 0.0828, 0.8836, 0.25]], "relaxed_in": "r²SCAN", "starting_structure": "a guess, made by putting other elements into another crystal's structure, and relaxing or resizing it with learned potentials"}, "values": {"mean_charges_e": {"La": 2.14, "Ge": 2.39, "O": -1.35, "Se": -1.27}, "mean_basin_volumes_Å3": {"La": 19.0, "Ge": 7.7, "O": 13.8, "Se": 34.4}}, "ground_state": {"method": "r²SCAN", "program": "our DFT code", "energy_above_hull_meV_per_atom": 0, "magnetic_order": "none"}, "run_times": {"this_property": ["Our DFT code, r²SCAN single point with Bader charges (32 atoms, 90 k-points): 28 s on 16 vCPUs (AMD EPYC)."]}}